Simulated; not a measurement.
{"material": "I4/mmm Ba₂SnO₄(001) on 6H SiC(10-10)", "family": "junctions of semiconductors and insulators", "design": {"substrate": "SiC 6H", "film": "Ba2SnO4", "fit": 1}, "method": "One abrupt interface between two stoichiometric slabs in vacuum, at 0 K, with the film strained to the substrate. Indices are on the axes of each space group's standard setting. Each crystal was relaxed beforehand in r²SCAN+rVV10 in VASP. The learned potential PET-MAD ranked its faces and endings, and with D3 chose the arrangement, and but for magnetic metals and some other magnets set the film's thinning and inner displacements and each slab's far face, which DFT holds as they are. r²SCAN+rVV10 in our DFT code (PAW, 480 eV, dipole correction) relaxed up to 6 Å on each side of the interface, and the same atoms of each slab alone, for up to three pairs of endings. The values are those of the pair with the highest work of separation less the cost of its two cuts, which is the potential's less what the bare slabs gain in DFT. Band edges are those of the unstrained bulk crystals in HSE06, plus any spin–orbit shift from r²SCAN in VASP, lined up by the atoms' potentials in each slab's middle, and followed to the interface along any field there.", "check_against_measurements": {"summary": "The valence offsets were compared with published measurements on 103 pairs, whatever face was measured, and the conduction offsets on 40, many of them derived from measured gaps. They were 0.91 and 0.93 eV off (root mean square). Half of the valence offsets were within 0.38 eV, but 19 missed by over 1 eV, and the worst by 3.9 eV. Sorted afterwards, those with a face that is said to be made neutral by a partly filled plane, or with a warning of a field, did no better than predicting no change, and those with a gap of over 6 eV were about 1.2 eV off. The work and the dipole are unchecked. About a fifth of the library was added after this comparison: most of its magnets, ordered alloys and semimetals, every crystal of over 24 atoms, and those with Pr, Nd or a noble gas.", "properties": {"valence offset": {"bar": "missed, with a mean error in a change of 0.92 eV, against a bar of 0.35 and 1.76 for predicting no change", "least_change_taken_as_resolved": "0.95 eV"}, "conduction offset": {"bar": "missed, with a mean error in a change of 0.70 eV, against a bar of 0.35 and 1.42 for predicting no change", "least_change_taken_as_resolved": "0.95 eV"}}}, "known_limit": "Our DFT code often warns that a k-mesh, which is shifted off Γ, lacks the crystal's symmetry. For 107 bulk crystals with that warning, the HSE06 gaps were within 0.1 eV of VASP's. Its effect on the slabs is untested.", "warnings": ["Nothing tests how far the two crystals would react in time, or whether this interface could be grown. Other faces, endings or oxygen contents can give very different values."], "caution": "Some of these results are doubtful; see the notes after them.", "substrate": {"formula": "SiC", "space_group": "P6_3mc (6H)", "lattice_lengths_A": [3.074, 3.074, 15.086], "face": "(10-10)", "cells_in_the_ending": 1, "outer_planes_before_relaxing": "Si₂C₂, Si₂C₂ at 0.9 Å, Si₂C₂ at 1.8 Å, Si₂C₂ at 2.7 Å", "on_the_relaxed_bare_face": "each element's outermost atom lies at a depth of 0.0 Å for C and 0.1 Å for Si", "hse06_gap_eV": 2.91, "r2scan_rvv10_gap_without_spin_orbit_coupling_eV": 2.36, "spin_orbit_coupling_included": false, "bare_ionisation_energy_eV": 6.43, "bare_electron_affinity_eV": 3.51}, "film": {"formula": "Ba2SnO4", "space_group": "I4/mmm", "lattice_lengths_A": [4.144, 4.144, 13.277], "face": "(001)", "cells_in_the_ending": 1, "outer_planes_before_relaxing": "BaO, SnO₂ at 2.1 Å", "on_the_relaxed_bare_face": "each element's outermost atom lies at a depth of 0.0 Å for O, 0.2 Å for Ba and 2.0 Å for Sn", "note": "The lattice lengths are the unstrained crystal's, and the bare levels the strained film's.", "hse06_gap_eV": 4.42, "r2scan_rvv10_gap_without_spin_orbit_coupling_eV": 3.47, "spin_orbit_coupling_included": true, "bare_ionisation_energy_eV": 5.04, "bare_electron_affinity_eV": 0.62}, "fit": "5 cells of Ba₂SnO₄(001) on 2 of SiC(10-10), with [1-10] along [1-210], in 92.8 Å² and 273 atoms; the film is strained by +4.9% and +3.0% in the plane and −2.4% along its normal", "values": {"valence_offset_eV": -2.06, "conduction_offset_eV": -0.55, "work_of_separation_J_per_m2": 1.1, "shortest_distance_across_A": 1.64, "interface_dipole_eV": -3.45, "alignment": "staggered (type II), with the lower conduction edge in Ba₂SnO₄ and the higher valence edge in SiC"}, "standard_errors": {}, "definitions": {"valence_offset_eV": "The film's valence edge less the substrate's.", "conduction_offset_eV": "The film's conduction edge less the substrate's.", "work_of_separation_J_per_m2": "The energy to part the interface into two relaxed slabs, with the film still strained.", "shortest_distance_across_A": "The shortest distance between an atom of the substrate and one of the film.", "interface_dipole_eV": "How far joining raises the film's levels against the substrate's, from where a common vacuum level puts them."}, "search": ["the learned potential PET-MAD, with D3's dispersion, relaxed 30 placings of 3 pairs of endings, and has a work of separation of 1.26 J/m² for this one", "SiC ends, before relaxing and in one cell of its face, in Si₂C₂, Si₂C₂ at 0.9 Å, Si₂C₂ at 1.8 Å, Si₂C₂ at 2.7 Å", "Ba₂SnO₄ ends, before relaxing and in one cell of its face, in BaO, SnO₂ at 2.1 Å"], "other_endings": ["in the same DFT with SiC ending in Si, SiC₂ at 0.9 Å, Si₂C₂ at 1.8 Å, Si₂C₂ at 2.7 Å (the cut goes through a plane of Si₂C₂, and leaves it partly filled, with Si), which ranks 0.05 J/m² behind: valence offset −1.47 eV, conduction offset +0.03 eV, dipole −2.67 eV and work of separation 1.33 J/m², with a bare ionisation energy of 6.24 eV for SiC and O–Si nearest across (its joined cell's furthest atom, of O, moved 1.19 Å; less sure, for a field in a slab, next to no gap in the joined cell, states deep in a bare slab's gap and the start of a reaction or of mixing)", "in the same DFT with SiC ending in SiC, Si₂C₂ at 0.9 Å, Si₂C₂ at 1.8 Å, Si₂C₂ at 2.7 Å (the cut goes through a plane of Si₂C₂, and leaves it partly filled, with SiC), which ranks 0.06 J/m² behind: valence offset −0.67 eV, conduction offset +0.83 eV, dipole −2.01 eV and work of separation 0.96 J/m², with a bare ionisation energy of 6.38 eV for SiC and O–Si nearest across (its joined cell's furthest atom, of O, moved 0.92 Å; less sure, for next to no gap in the joined cell, states deep in a bare slab's gap and the start of a reaction or of mixing)"], "bonding": "shortest distance across 1.64 Å (O–Si, the film's atom first); contacts within 1.17 times their covalent radii and 0.7 Å of both atoms' shortest: O–Si 2.2 per nm² at 1.64–1.65 Å, Ba–C 3.2 per nm² at 2.74–3.37 Å, Ba–Si 2.2 per nm² at 3.20–3.22 Å", "structure": {"cell_A": [[-6.149, 0.0, 0.0], [-3.074, -15.086, 0.0], [0.0, 0.0, 50.4]], "symbols": "Si Si C C Si Si C C Si Si C C Si Si C C Si Si C C Si Si C C Si Si C C Si Si C C Si Si C C Si Si C C Si Si C C Si Si C C Si Si C C Si Si C C Si Si C C Si Si C C Si Si C C Si Si C C Si Si C C Si Si C C Si Si C C Si Si C C Si Si C C Si Si C C Si Si C C Si Si C C Si Si C C Si Si C C Si Si C C Si Si C C Si Si C C Si Si C C Si Si C C Si Si C C Si Si C C Si Si C C Si Si C C Si Si C C Si Si C C Si Si C C Si Si C C Si Si C C O Ba Sn O O Ba O O Ba Sn O O Ba O O Ba Sn O O Ba O O Ba Sn O O Ba O O Ba Sn O O Ba O O Ba Sn O O Ba O O Ba Sn O O Ba O O Ba Sn O O Ba O O Ba Sn O O Ba O O Ba Sn O O Ba O O Ba Sn O O Ba O O Ba Sn O O Ba O O Ba Sn O O Ba O O Ba Sn O O Ba O O Ba Sn O O Ba O", "substrate_atoms": 168, "positions_from_the_learned_potential_A": [[-4.61, -10.04, 6.53], [-4.62, -4.89, 6.8], [-4.62, -8.26, 6.67], [-4.61, -3.16, 6.56], [-6.15, -14.95, 7.69], [-6.15, -7.61, 7.36], [-6.15, -5.71, 7.39], [-6.15, -13.24, 7.57], [-4.61, -2.55, 8.26], [-4.61, -12.57, 8.27], [-4.61, -0.67, 8.3], [-4.61, -10.71, 8.34], [-6.15, -10.06, 9.2], [-6.15, -5.02, 9.23], [-6.15, -8.17, 9.21], [-6.15, -3.14, 9.21], [-4.61, -15.05, 10.13], [-4.61, -7.56, 10.08], [-4.61, -5.66, 10.09], [-4.61, -13.18, 10.11], [-3.07, -2.52, 10.98], [-3.07, -12.56, 10.98], [-3.07, -0.64, 10.98], [-3.07, -10.68, 10.98], [-4.61, -10.05, 11.87], [-4.61, -5.02, 11.87], [-4.61, -8.17, 11.87], [-4.61, -3.14, 11.87], [-6.15, -15.08, 12.76], [-6.15, -7.54, 12.76], [-6.15, -5.65, 12.76], [-6.15, -13.19, 12.76], [-4.61, -2.51, 13.64], [-4.61, -12.57, 13.64], [-4.61, -0.63, 13.64], [-4.61, -10.68, 13.64], [-6.15, -10.05, 14.53], [-6.15, -5.02, 14.53], [-6.15, -8.17, 14.53], [-6.15, -3.14, 14.53], [-4.61, -15.08, 15.42], [-4.61, -7.54, 15.42], [-4.61, -5.65, 15.42], [-4.61, -13.19, 15.42], [-3.07, -2.51, 16.31], [-3.07, -12.57, 16.31], [-3.07, -0.63, 16.31], [-3.07, -10.68, 16.31], [-4.61, -10.05, 17.19], [-4.61, -5.02, 17.19], [-4.61, -8.17, 17.19], [-4.61, -3.14, 17.19], [-6.15, -15.08, 18.08], [-6.15, -7.54, 18.08], [-6.15, -5.65, 18.08], [-6.15, -13.19, 18.08], [-4.61, -2.51, 18.97], [-4.61, -12.57, 18.97], [-4.61, -0.63, 18.97], [-4.61, -10.68, 18.97], [-6.15, -10.07, 19.89], [-6.15, -5.03, 19.86], [-6.15, -8.18, 19.87], [-6.15, -3.16, 19.83], [-1.55, -0.01, 20.75], [-4.61, -7.51, 20.7], [-4.61, -5.65, 20.75], [-4.63, -13.2, 20.74], [-3.06, -2.49, 21.67], [-3.1, -12.59, 21.6], [-3.07, -0.6, 21.65], [-3.07, -10.68, 21.51], [-4.5, -10.08, 22.54], [-4.61, -5.03, 22.6], [-4.6, -8.21, 22.55], [-4.6, -3.18, 22.48], [-3.05, -0.02, 23.52], [-6.14, -7.4, 23.12], [-6.15, -5.69, 23.37], [-6.12, -13.09, 23.53], [-5.08, -2.33, 24.04], [-4.49, -12.49, 24.43], [-4.62, -0.65, 24.16], [-3.81, -10.76, 24.13], [-7.68, -10.04, 6.53], [-1.54, -4.89, 6.8], [-7.69, -8.26, 6.67], [-1.54, -3.16, 6.56], [-3.08, -14.95, 7.69], [-3.08, -7.61, 7.36], [-3.08, -5.71, 7.39], [-3.07, -13.24, 7.57], [-1.54, -2.55, 8.26], [-7.69, -12.57, 8.27], [-1.54, -0.67, 8.3], [-7.68, -10.71, 8.34], [-3.07, -10.06, 9.2], [-3.08, -5.02, 9.23], [-3.08, -8.17, 9.21], [-3.08, -3.14, 9.21], [-7.69, -15.05, 10.13], [-7.69, -7.56, 10.08], [-1.54, -5.66, 10.09], [-7.69, -13.18, 10.11], [-6.15, -2.52, 10.98], [-6.15, -12.56, 10.98], [-6.15, -0.64, 10.98], [-6.15, -10.68, 10.98], [-7.69, -10.05, 11.87], [-1.54, -5.02, 11.87], [-7.69, -8.17, 11.87], [-1.54, -3.14, 11.87], [-3.07, -15.08, 12.76], [-3.07, -7.54, 12.76], [-3.07, -5.65, 12.76], [-3.07, -13.19, 12.76], [-1.54, -2.51, 13.64], [-7.69, -12.57, 13.64], [-1.54, -0.63, 13.64], [-7.69, -10.68, 13.64], [-3.07, -10.05, 14.53], [-3.07, -5.02, 14.53], [-3.07, -8.17, 14.53], [-3.07, -3.14, 14.53], [-7.69, -15.08, 15.42], [-1.54, -7.54, 15.42], [-1.54, -5.65, 15.42], [-7.69, -13.19, 15.42], [-6.15, -2.51, 16.31], [-6.15, -12.57, 16.31], [-6.15, -0.63, 16.31], [-6.15, -10.68, 16.31], [-7.69, -10.05, 17.19], [-1.54, -5.02, 17.19], [-7.69, -8.17, 17.19], [-1.54, -3.14, 17.19], [-3.07, -15.08, 18.08], [-3.07, -7.54, 18.08], [-3.07, -5.65, 18.08], [-3.07, -13.19, 18.08], [-1.54, -2.51, 18.97], [-7.69, -12.57, 18.97], [-1.54, -0.63, 18.97], [-7.69, -10.68, 18.97], [-3.07, -10.06, 19.8], [-3.07, -5.01, 19.87], [-3.07, -8.18, 19.85], [-3.07, -3.13, 19.87], [-4.61, -0.02, 20.76], [-1.54, -7.51, 20.7], [-1.54, -5.64, 20.75], [-7.68, -13.19, 20.76], [-6.17, -2.53, 21.59], [-6.13, -12.57, 21.67], [-6.16, -0.65, 21.59], [-6.13, -10.68, 21.75], [-7.77, -10.08, 22.52], [-1.54, -5.02, 22.6], [-7.69, -8.21, 22.57], [-1.53, -3.17, 22.56], [-0.06, -0.06, 23.41], [-3.07, -7.37, 23.13], [-3.07, -5.67, 23.37], [-3.15, -13.31, 23.37], [-1.28, -2.49, 24.34], [-7.81, -12.49, 23.97], [-1.54, -0.68, 24.25], [-2.36, -10.81, 24.1], [-0.96, -3.17, 43.87], [-4.02, -3.17, 43.72], [-0.95, -3.17, 41.86], [-2.49, -4.68, 41.86], [-2.49, -1.66, 41.86], [-4.03, -3.17, 39.99], [-0.95, -3.17, 39.82], [-4.03, -3.17, 37.42], [-0.95, -3.17, 37.26], [-4.03, -3.17, 35.39], [-2.49, -1.66, 35.39], [-2.49, -4.68, 35.39], [-0.96, -3.17, 33.51], [-4.03, -3.17, 33.35], [-0.87, -3.26, 31.01], [-4.05, -3.22, 30.8], [-0.95, -3.21, 29.04], [-2.43, -4.61, 28.72], [-2.43, -1.74, 28.9], [-3.97, -3.23, 26.92], [-1.76, -3.3, 25.66], [-4.03, -6.19, 43.87], [-7.1, -6.19, 43.72], [-4.03, -6.19, 41.86], [-5.57, -7.7, 41.86], [-5.57, -4.68, 41.86], [-7.11, -6.19, 39.99], [-4.03, -6.18, 39.82], [-7.1, -6.19, 37.42], [-4.03, -6.19, 37.26], [-7.1, -6.19, 35.39], [-5.57, -4.68, 35.39], [-5.57, -7.7, 35.39], [-4.03, -6.19, 33.51], [-7.1, -6.19, 33.35], [-4.05, -5.96, 30.85], [-7.11, -6.19, 30.74], [-4.06, -6.23, 28.85], [-5.54, -7.71, 29.06], [-5.67, -4.65, 28.62], [-7.3, -6.15, 26.59], [-3.95, -6.33, 26.88], [-4.03, -12.22, 43.87], [-7.1, -12.22, 43.72], [-4.03, -12.22, 41.86], [-5.57, -13.73, 41.86], [-5.57, -10.72, 41.86], [-7.11, -12.22, 39.99], [-4.03, -12.22, 39.82], [-7.1, -12.22, 37.42], [-4.03, -12.22, 37.26], [-7.1, -12.22, 35.39], [-5.57, -10.71, 35.39], [-5.57, -13.73, 35.39], [-4.03, -12.22, 33.51], [-7.1, -12.22, 33.35], [-3.92, -12.05, 31.01], [-7.12, -12.14, 30.8], [-4.01, -12.19, 29.03], [-5.49, -13.66, 29.02], [-5.48, -10.77, 28.68], [-7.02, -12.36, 27.05], [-4.54, -12.79, 26.02], [-7.11, -9.21, 43.87], [-4.02, -9.21, 43.72], [-7.1, -9.2, 41.86], [-2.49, -10.71, 41.86], [-2.49, -7.7, 41.86], [-4.03, -9.2, 39.99], [-7.1, -9.2, 39.82], [-4.03, -9.21, 37.42], [-7.1, -9.2, 37.26], [-4.03, -9.21, 35.39], [-2.49, -7.7, 35.39], [-2.49, -10.71, 35.39], [-7.1, -9.2, 33.51], [-4.03, -9.21, 33.35], [-7.12, -9.41, 30.83], [-4.02, -9.21, 30.77], [-7.12, -9.13, 28.81], [-2.55, -10.77, 28.6], [-2.51, -7.7, 29.03], [-4.1, -9.09, 26.81], [-7.02, -8.93, 26.85], [-4.03, -0.15, 43.87], [-0.95, -0.15, 43.72], [-4.03, -0.15, 41.86], [-5.57, -1.66, 41.86], [-8.64, -13.73, 41.86], [-0.96, -0.15, 39.99], [-4.03, -0.15, 39.82], [-0.96, -0.15, 37.42], [-4.03, -0.15, 37.26], [-0.95, -0.15, 35.39], [-8.64, -13.73, 35.39], [-5.57, -1.66, 35.39], [-4.03, -0.15, 33.51], [-0.95, -0.15, 33.35], [-4.11, -0.23, 30.9], [-0.94, -0.16, 30.79], [-4.05, -0.19, 28.92], [-5.62, -1.74, 28.79], [-8.69, -13.67, 28.88], [-1.07, -0.15, 26.94], [-3.89, -0.06, 27.0]], "relaxed_positions_A": [[-4.61, -10.04, 6.53], [-4.62, -4.89, 6.8], [-4.62, -8.26, 6.67], [-4.61, -3.16, 6.56], [-6.15, -14.95, 7.69], [-6.15, -7.61, 7.36], [-6.15, -5.71, 7.39], [-6.15, -13.24, 7.57], [-4.61, -2.55, 8.26], [-4.61, -12.57, 8.27], [-4.61, -0.67, 8.3], [-4.61, -10.71, 8.34], [-6.15, -10.06, 9.2], [-6.15, -5.02, 9.23], [-6.15, -8.17, 9.21], [-6.15, -3.14, 9.21], [-4.61, -15.05, 10.13], [-4.61, -7.56, 10.08], [-4.61, -5.66, 10.09], [-4.61, -13.18, 10.11], [-3.07, -2.52, 10.98], [-3.07, -12.56, 10.98], [-3.07, -0.64, 10.98], [-3.07, -10.68, 10.98], [-4.61, -10.05, 11.87], [-4.61, -5.02, 11.87], [-4.61, -8.17, 11.87], [-4.61, -3.14, 11.87], [-6.15, -15.08, 12.76], [-6.15, -7.54, 12.76], [-6.15, -5.65, 12.76], [-6.15, -13.19, 12.76], [-4.61, -2.51, 13.64], [-4.61, -12.57, 13.64], [-4.61, -0.63, 13.64], [-4.61, -10.68, 13.64], [-6.15, -10.05, 14.53], [-6.15, -5.02, 14.53], [-6.15, -8.17, 14.53], [-6.15, -3.14, 14.53], [-4.61, -15.08, 15.42], [-4.61, -7.54, 15.42], [-4.61, -5.65, 15.42], [-4.61, -13.19, 15.42], [-3.07, -2.51, 16.31], [-3.07, -12.57, 16.31], [-3.07, -0.63, 16.31], [-3.07, -10.68, 16.31], [-4.61, -10.05, 17.19], [-4.61, -5.02, 17.19], [-4.61, -8.17, 17.19], [-4.61, -3.14, 17.19], [-6.15, -15.08, 18.08], [-6.15, -7.54, 18.08], [-6.15, -5.65, 18.08], [-6.15, -13.19, 18.08], [-4.61, -2.51, 18.97], [-4.61, -12.57, 18.97], [-4.61, -0.63, 18.97], [-4.61, -10.68, 18.97], [-6.15, -10.08, 19.9], [-6.15, -5.03, 19.86], [-6.15, -8.18, 19.87], [-6.15, -3.16, 19.84], [-1.55, -0.02, 20.75], [-4.61, -7.52, 20.71], [-4.61, -5.65, 20.75], [-4.64, -13.2, 20.74], [-3.06, -2.5, 21.67], [-3.1, -12.58, 21.61], [-3.09, -0.61, 21.67], [-3.07, -10.69, 21.53], [-4.51, -10.11, 22.56], [-4.61, -5.05, 22.59], [-4.6, -8.23, 22.55], [-4.6, -3.19, 22.48], [-3.07, -0.04, 23.52], [-6.14, -7.44, 23.13], [-6.15, -5.72, 23.36], [-6.13, -13.13, 23.55], [-5.09, -2.34, 24.02], [-4.51, -12.5, 24.42], [-4.64, -0.66, 24.23], [-3.85, -10.76, 24.17], [-7.68, -10.04, 6.53], [-1.54, -4.89, 6.8], [-7.69, -8.26, 6.67], [-1.54, -3.16, 6.56], [-3.08, -14.95, 7.69], [-3.08, -7.61, 7.36], [-3.08, -5.71, 7.39], [-3.07, -13.24, 7.57], [-1.54, -2.55, 8.26], [-7.69, -12.57, 8.27], [-1.54, -0.67, 8.3], [-7.68, -10.71, 8.34], [-3.07, -10.06, 9.2], [-3.08, -5.02, 9.23], [-3.08, -8.17, 9.21], [-3.08, -3.14, 9.21], [-7.69, -15.05, 10.13], [-7.69, -7.56, 10.08], [-1.54, -5.66, 10.09], [-7.69, -13.18, 10.11], [-6.15, -2.52, 10.98], [-6.15, -12.56, 10.98], [-6.15, -0.64, 10.98], [-6.15, -10.68, 10.98], [-7.69, -10.05, 11.87], [-1.54, -5.02, 11.87], [-7.69, -8.17, 11.87], [-1.54, -3.14, 11.87], [-3.07, -15.08, 12.76], [-3.07, -7.54, 12.76], [-3.07, -5.65, 12.76], [-3.07, -13.19, 12.76], [-1.54, -2.51, 13.64], [-7.69, -12.57, 13.64], [-1.54, -0.63, 13.64], [-7.69, -10.68, 13.64], [-3.07, -10.05, 14.53], [-3.07, -5.02, 14.53], [-3.07, -8.17, 14.53], [-3.07, -3.14, 14.53], [-7.69, -15.08, 15.42], [-1.54, -7.54, 15.42], [-1.54, -5.65, 15.42], [-7.69, -13.19, 15.42], [-6.15, -2.51, 16.31], [-6.15, -12.57, 16.31], [-6.15, -0.63, 16.31], [-6.15, -10.68, 16.31], [-7.69, -10.05, 17.19], [-1.54, -5.02, 17.19], [-7.69, -8.17, 17.19], [-1.54, -3.14, 17.19], [-3.07, -15.08, 18.08], [-3.07, -7.54, 18.08], [-3.07, -5.65, 18.08], [-3.07, -13.19, 18.08], [-1.54, -2.51, 18.97], [-7.69, -12.57, 18.97], [-1.54, -0.63, 18.97], [-7.69, -10.68, 18.97], [-3.07, -10.06, 19.82], [-3.07, -5.01, 19.86], [-3.07, -8.18, 19.86], [-3.07, -3.13, 19.87], [-4.62, -0.02, 20.76], [-1.54, -7.52, 20.71], [-1.53, -5.65, 20.74], [-7.68, -13.2, 20.77], [-6.18, -2.53, 21.6], [-6.14, -12.57, 21.68], [-6.17, -0.66, 21.61], [-6.14, -10.69, 21.74], [-7.76, -10.12, 22.56], [-1.53, -5.04, 22.58], [-7.69, -8.23, 22.55], [-1.55, -3.18, 22.55], [-0.08, -0.09, 23.45], [-3.07, -7.42, 23.15], [-3.07, -5.71, 23.33], [-3.18, -13.34, 23.39], [-1.29, -2.51, 24.32], [-7.83, -12.46, 23.88], [-1.57, -0.71, 24.31], [-2.33, -10.79, 24.17], [-0.92, -3.11, 43.84], [-3.99, -3.11, 43.69], [-0.92, -3.1, 41.84], [-2.46, -4.61, 41.84], [-2.46, -1.6, 41.83], [-4.0, -3.11, 39.96], [-0.92, -3.1, 39.8], [-3.99, -3.11, 37.4], [-0.92, -3.1, 37.24], [-3.99, -3.11, 35.36], [-2.46, -1.6, 35.36], [-2.46, -4.61, 35.36], [-0.92, -3.1, 33.49], [-3.99, -3.11, 33.33], [-0.85, -3.2, 31.01], [-4.01, -3.17, 30.75], [-0.91, -3.14, 29.02], [-2.4, -4.54, 28.75], [-2.39, -1.66, 28.91], [-3.93, -3.04, 26.95], [-1.75, -3.36, 25.64], [-4.0, -6.12, 43.84], [-7.06, -6.12, 43.69], [-3.99, -6.12, 41.84], [-5.53, -7.63, 41.84], [-5.53, -4.62, 41.83], [-7.07, -6.12, 39.96], [-3.99, -6.12, 39.8], [-7.07, -6.12, 37.4], [-3.99, -6.12, 37.24], [-7.07, -6.12, 35.36], [-5.53, -4.61, 35.36], [-5.53, -7.63, 35.36], [-3.99, -6.12, 33.49], [-7.07, -6.12, 33.33], [-4.03, -5.9, 30.86], [-7.07, -6.11, 30.69], [-4.02, -6.18, 28.84], [-5.5, -7.65, 29.08], [-5.6, -4.57, 28.65], [-7.34, -6.02, 26.51], [-3.87, -6.31, 26.89], [-4.0, -12.16, 43.84], [-7.06, -12.16, 43.69], [-3.99, -12.16, 41.84], [-5.53, -13.66, 41.84], [-5.53, -10.65, 41.83], [-7.07, -12.16, 39.96], [-3.99, -12.15, 39.8], [-7.07, -12.16, 37.4], [-3.99, -12.16, 37.24], [-7.07, -12.16, 35.36], [-5.53, -10.65, 35.36], [-5.53, -13.67, 35.36], [-3.99, -12.16, 33.49], [-7.07, -12.16, 33.33], [-3.93, -12.0, 30.99], [-7.09, -12.06, 30.74], [-3.99, -12.13, 28.99], [-5.47, -13.61, 29.02], [-5.48, -10.72, 28.66], [-7.0, -12.27, 26.97], [-4.53, -12.79, 26.04], [-7.07, -9.14, 43.84], [-3.99, -9.14, 43.69], [-7.07, -9.14, 41.84], [-2.46, -10.65, 41.84], [-2.46, -7.63, 41.83], [-4.0, -9.14, 39.96], [-7.07, -9.14, 39.8], [-3.99, -9.14, 37.4], [-7.07, -9.14, 37.24], [-3.99, -9.14, 35.36], [-2.46, -7.63, 35.36], [-2.46, -10.65, 35.36], [-7.07, -9.14, 33.49], [-3.99, -9.14, 33.33], [-7.08, -9.36, 30.82], [-3.99, -9.17, 30.71], [-7.07, -9.05, 28.8], [-2.54, -10.7, 28.62], [-2.47, -7.63, 29.09], [-4.0, -9.06, 26.72], [-7.04, -8.84, 26.86], [-4.0, -0.09, 43.84], [-0.91, -0.09, 43.69], [-3.99, -0.09, 41.84], [-5.53, -1.6, 41.84], [-8.61, -13.67, 41.83], [-0.92, -0.09, 39.96], [-3.99, -0.09, 39.8], [-0.92, -0.09, 37.4], [-3.99, -0.09, 37.24], [-0.92, -0.09, 35.36], [-8.6, -13.67, 35.36], [-5.53, -1.6, 35.36], [-3.99, -0.09, 33.49], [-0.92, -0.09, 33.33], [-4.06, -0.13, 30.92], [-0.88, -0.09, 30.74], [-3.98, -0.09, 28.93], [-5.58, -1.67, 28.86], [-8.66, -13.59, 28.89], [-0.94, -0.09, 26.9], [-3.91, -0.02, 27.01]], "largest_force_eV_per_A": 0.068}, "notes_on_the_results": {"warnings": ["The slab of SiC carries a field, by which its levels are put 0.22 eV lower at the interface than in its middle. The values are less sure for that.", "Alone, the slab of SiC has states deep in its gap, as a face that isn't fully reconstructed does. Its bare levels, the dipole and the work may therefore be far from a real surface's, and so may the line-up where the crystals hardly bond.", "The joined cell has next to no gap in r²SCAN, so the offsets depend on how the states there are filled.", "The joined cell has rearranged, moving an atom of O in Ba₂SnO₄ by 1.5 Å, and another search could end elsewhere.", "The crystals have begun to react or mix, and the values include that. These atoms have lost at least half of their shortest bonds to their own crystal, and are bonded to the other: 2 O of Ba₂SnO₄ (from Sn to Si)."]}, "run_times": ["structure search with the learned potential PET-MAD and D3 (273 atoms): 1,162 s on 16 vCPUs (AMD EPYC).", "r²SCAN+rVV10 potentials and edges of a bulk crystal in our DFT code, 2 runs (7 to 12 atoms): 5 to 10 s each on 16 vCPUs (AMD EPYC).", "HSE06 band edges of a bulk crystal in our DFT code, 2 runs (7 to 12 atoms): 8 to 13 s each on 16 vCPUs (Intel Xeon).", "r²SCAN+rVV10 relaxation of a slab in our DFT code, 7 runs (105 to 273 atoms): 124 to 2,143 s each on 16 vCPUs (AMD EPYC, Intel Xeon).", "r²SCAN+rVV10 single point of a slab in our DFT code, 7 runs (105 to 273 atoms): 68 to 564 s each on 16 vCPUs (AMD EPYC, Intel Xeon)."]}